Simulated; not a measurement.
{"series": "Selective deposition: SiH(NMe₂)₃ [tris(dimethylamino)silane] on a layer of SiMe₃(NMe₂) [(dimethylamino)trimethylsilane] on each surface", "what_changes": "the surface", "about": "These values are gathered from the members' own records, and the series may have further members that aren't given here. A pair of members is compared in the methods that have both. The methods disagree on it if two put it in opposite orders, each by more than any stated margin, and it's otherwise too close to tell if one is within that margin. Signs are counted likewise. A percentage is null where the mean size is within the margin. Agreement between methods doesn't show that they're right.", "quantities": [{"quantity": "the whole precursor's adsorption energy on the full layer, in eV", "methods_and_checks": ["Plane-wave PAW DFT on slabs in the DFT code. Learned potentials proposed the structures, r²SCAN+rVV10 converged them, and any other method is a single point on those. Energies have no zero-point terms. Each member has the fastest of its searched reactions, by transition-state theory at 250 °C and 10 Pa, so the sort can change along the series. A product can fall back until its by-product leaves, or until a further step uses it up, which is assumed to take a second. An H atom that splits off an arriving molecule on a metal is assumed not to return. The layer is one packing in a small periodic cell, on an ideal slab, and a missing molecule repeats in every cell. A real layer has a range of gaps, and boundaries and dirt, and can spread aside to make room. A co-reactant can also change it, as by hydrolysing a silane's remaining ligands. So these numbers don't say whether a real film grows. No barrier in a layer has been checked against a measurement. Forty cases on layers were searched again, from another seed and with twice the effort. In r²SCAN+rVV10, 76 bound states moved by 0.06 eV on average (5% of the binding), and three were lower by 0.2 to 0.9 eV. 126 reactions' tops moved by 0.15 eV (13% of their mean distance from the gas's level): 12 were lower by 0.2 to 1.3 eV, and 14 higher by 0.2 to 1.0. So the fastest rate at 250 °C moved over a hundredfold on 17 of 75 faces. Both searches share their potentials and their rules for sites, and can miss the same path. These are calculated steps on ideal slabs, and no forecast of whether or where a film grows, even where the methods agree. A rule that we built on such steps called 22 of 50 published cases of selective deposition rightly (44%), where always saying “no selectivity” gets 25."], "members": [{"member": "amorphous SiO₂ with 4.1 OH per nm²", "r²SCAN+rVV10": -0.62, "rev-vdW-DF2": -0.56, "optB88-vdW": -0.85, "HSE06-D3(BJ)": -0.67, "ωB97M-V": -0.73}, {"member": "bare Ru(0001)", "r²SCAN+rVV10": -0.58, "rev-vdW-DF2": -0.51, "optB88-vdW": -0.71}, {"member": "bare W(110)", "r²SCAN+rVV10": -0.62, "rev-vdW-DF2": -0.58, "optB88-vdW": -0.86}, {"member": "methylated amorphous SiO₂ (a model of SiOCH), with 2.8 Si–CH₃ and 1.4 OH per nm²", "r²SCAN+rVV10": -0.74, "rev-vdW-DF2": -0.7, "optB88-vdW": -1.03, "HSE06-D3(BJ)": -0.84, "ωB97M-V": -0.84}], "agreement": {"margin": 0.1, "all methods": {"on_each_member's_sign": {"agree": 4, "disagree": 0}, "on_each_pair's_order": {"agree": 3, "disagree": 0, "too_close_to_tell": 3}}, "rev-vdW-DF2 against r²SCAN+rVV10": {"on_each_member's_sign": {"agree": 4, "disagree": 0}, "on_each_pair's_order": {"agree": 3, "disagree": 0, "too_close_to_tell": 3}, "mean_difference": 0.0525, "mean_absolute_difference_as_percent_of_the_mean_size": 8.2, "mean_absolute_difference_in_changes_between_members_as_percent_of_their_mean_size": null}, "optB88-vdW against r²SCAN+rVV10": {"on_each_member's_sign": {"agree": 4, "disagree": 0}, "on_each_pair's_order": {"agree": 3, "disagree": 0, "too_close_to_tell": 3}, "mean_difference": -0.223, "mean_absolute_difference_as_percent_of_the_mean_size": 34.8, "mean_absolute_difference_in_changes_between_members_as_percent_of_their_mean_size": null}, "HSE06-D3(BJ) against r²SCAN+rVV10": {"on_each_member's_sign": {"agree": 2, "disagree": 0}, "on_each_pair's_order": {"agree": 1, "disagree": 0}, "mean_difference": -0.075, "mean_absolute_difference_as_percent_of_the_mean_size": 11.0, "mean_absolute_difference_in_changes_between_members_as_percent_of_their_mean_size": 41.7}, "ωB97M-V against r²SCAN+rVV10": {"on_each_member's_sign": {"agree": 2, "disagree": 0}, "on_each_pair's_order": {"agree": 1, "disagree": 0}, "mean_difference": -0.105, "mean_absolute_difference_as_percent_of_the_mean_size": 15.4, "mean_absolute_difference_in_changes_between_members_as_percent_of_their_mean_size": 8.3}}}, {"quantity": "the energy of the fastest reaction's top on the full layer, from the reactants, in eV", "methods_and_checks": ["Plane-wave PAW DFT on slabs in the DFT code. Learned potentials proposed the structures, r²SCAN+rVV10 converged them, and any other method is a single point on those. Energies have no zero-point terms. Each member has the fastest of its searched reactions, by transition-state theory at 250 °C and 10 Pa, so the sort can change along the series. A product can fall back until its by-product leaves, or until a further step uses it up, which is assumed to take a second. An H atom that splits off an arriving molecule on a metal is assumed not to return. The layer is one packing in a small periodic cell, on an ideal slab, and a missing molecule repeats in every cell. A real layer has a range of gaps, and boundaries and dirt, and can spread aside to make room. A co-reactant can also change it, as by hydrolysing a silane's remaining ligands. So these numbers don't say whether a real film grows. No barrier in a layer has been checked against a measurement. Forty cases on layers were searched again, from another seed and with twice the effort. In r²SCAN+rVV10, 76 bound states moved by 0.06 eV on average (5% of the binding), and three were lower by 0.2 to 0.9 eV. 126 reactions' tops moved by 0.15 eV (13% of their mean distance from the gas's level): 12 were lower by 0.2 to 1.3 eV, and 14 higher by 0.2 to 1.0. So the fastest rate at 250 °C moved over a hundredfold on 17 of 75 faces. Both searches share their potentials and their rules for sites, and can miss the same path. These are calculated steps on ideal slabs, and no forecast of whether or where a film grows, even where the methods agree. A rule that we built on such steps called 22 of 50 published cases of selective deposition rightly (44%), where always saying “no selectivity” gets 25."], "members": [{"member": "amorphous SiO₂ with 4.1 OH per nm²", "note": "O–H* + SiH(NMe₂)₃ → O–SiH(NMe₂)₂* + HNMe₂.", "r²SCAN+rVV10": 1.52, "rev-vdW-DF2": 1.68, "optB88-vdW": 1.29, "HSE06-D3(BJ)": 1.64, "ωB97M-V": 1.25}, {"member": "bare Ru(0001)", "note": "SiH(NMe₂)₃ → Si(NMe₂)₃* + H*. Its top is a constrained structure, and no saddle. Somewhere on its path inhibitors have moved across the face, with no barrier calculated for that.", "r²SCAN+rVV10": 0.21, "rev-vdW-DF2": 0.3, "optB88-vdW": -0.22}, {"member": "bare W(110)", "note": "SiH(NMe₂)₃ → Si(NMe₂)₃* + H*, where the product has changes beyond this equation (1 of the inhibitors' Si–C bonds parted and 1 Si–C bond formed with an inhibitor's C). Its top is a constrained structure, and no saddle. Its product has no bond to the surface, and may desorb. Somewhere on its path other bonds changed too, or an inhibitor was pushed up.", "r²SCAN+rVV10": 0.99, "rev-vdW-DF2": 1.21, "optB88-vdW": 0.99}, {"member": "methylated amorphous SiO₂ (a model of SiOCH), with 2.8 Si–CH₃ and 1.4 OH per nm²", "note": "O–[C₃H₉Si]* + SiH(NMe₂)₃ → O–SiH(NMe₂)₂* + [C₃H₉Si]NMe₂, where the inhibitor's group is in square brackets. Its top is a constrained structure, and no saddle.", "rev-vdW-DF2": 1.23, "optB88-vdW": 0.97, "HSE06-D3(BJ)": 1.19, "ωB97M-V": 0.91}]}, {"quantity": "the whole precursor's adsorption energy on the layer with one molecule missing, in eV", "methods_and_checks": ["Plane-wave PAW DFT on slabs in the DFT code. Learned potentials proposed the structures, r²SCAN+rVV10 converged them, and any other method is a single point on those. Energies have no zero-point terms. Each member has the fastest of its searched reactions, by transition-state theory at 250 °C and 10 Pa, so the sort can change along the series. A product can fall back until its by-product leaves, or until a further step uses it up, which is assumed to take a second. An H atom that splits off an arriving molecule on a metal is assumed not to return. The layer is one packing in a small periodic cell, on an ideal slab, and a missing molecule repeats in every cell. A real layer has a range of gaps, and boundaries and dirt, and can spread aside to make room. A co-reactant can also change it, as by hydrolysing a silane's remaining ligands. So these numbers don't say whether a real film grows. No barrier in a layer has been checked against a measurement. Forty cases on layers were searched again, from another seed and with twice the effort. In r²SCAN+rVV10, 76 bound states moved by 0.06 eV on average (5% of the binding), and three were lower by 0.2 to 0.9 eV. 126 reactions' tops moved by 0.15 eV (13% of their mean distance from the gas's level): 12 were lower by 0.2 to 1.3 eV, and 14 higher by 0.2 to 1.0. So the fastest rate at 250 °C moved over a hundredfold on 17 of 75 faces. Both searches share their potentials and their rules for sites, and can miss the same path. These are calculated steps on ideal slabs, and no forecast of whether or where a film grows, even where the methods agree. A rule that we built on such steps called 22 of 50 published cases of selective deposition rightly (44%), where always saying “no selectivity” gets 25."], "members": [{"member": "amorphous SiO₂ with 4.1 OH per nm²", "r²SCAN+rVV10": -0.7, "rev-vdW-DF2": -0.63, "optB88-vdW": -0.98, "HSE06-D3(BJ)": -0.76, "ωB97M-V": -0.81}, {"member": "bare Ru(0001)", "r²SCAN+rVV10": -1.61, "rev-vdW-DF2": -1.29, "optB88-vdW": -1.55}, {"member": "bare W(110)", "r²SCAN+rVV10": -1.41, "rev-vdW-DF2": -1.18, "optB88-vdW": -1.41}], "agreement": {"margin": 0.1, "all methods": {"on_each_member's_sign": {"agree": 3, "disagree": 0}, "on_each_pair's_order": {"agree": 3, "disagree": 0}}, "rev-vdW-DF2 against r²SCAN+rVV10": {"on_each_member's_sign": {"agree": 3, "disagree": 0}, "on_each_pair's_order": {"agree": 3, "disagree": 0}, "mean_difference": 0.207, "mean_absolute_difference_as_percent_of_the_mean_size": 16.7, "mean_absolute_difference_in_changes_between_members_as_percent_of_their_mean_size": 27.5}, "optB88-vdW against r²SCAN+rVV10": {"on_each_member's_sign": {"agree": 3, "disagree": 0}, "on_each_pair's_order": {"agree": 3, "disagree": 0}, "mean_difference": -0.0733, "mean_absolute_difference_as_percent_of_the_mean_size": 9.1, "mean_absolute_difference_in_changes_between_members_as_percent_of_their_mean_size": 37.4}}}, {"quantity": "the energy of the fastest reaction's top on the layer with one molecule missing, from the reactants, in eV", "methods_and_checks": ["Plane-wave PAW DFT on slabs in the DFT code. Learned potentials proposed the structures, r²SCAN+rVV10 converged them, and any other method is a single point on those. Energies have no zero-point terms. Each member has the fastest of its searched reactions, by transition-state theory at 250 °C and 10 Pa, so the sort can change along the series. A product can fall back until its by-product leaves, or until a further step uses it up, which is assumed to take a second. An H atom that splits off an arriving molecule on a metal is assumed not to return. The layer is one packing in a small periodic cell, on an ideal slab, and a missing molecule repeats in every cell. A real layer has a range of gaps, and boundaries and dirt, and can spread aside to make room. A co-reactant can also change it, as by hydrolysing a silane's remaining ligands. So these numbers don't say whether a real film grows. No barrier in a layer has been checked against a measurement. Forty cases on layers were searched again, from another seed and with twice the effort. In r²SCAN+rVV10, 76 bound states moved by 0.06 eV on average (5% of the binding), and three were lower by 0.2 to 0.9 eV. 126 reactions' tops moved by 0.15 eV (13% of their mean distance from the gas's level): 12 were lower by 0.2 to 1.3 eV, and 14 higher by 0.2 to 1.0. So the fastest rate at 250 °C moved over a hundredfold on 17 of 75 faces. Both searches share their potentials and their rules for sites, and can miss the same path. These are calculated steps on ideal slabs, and no forecast of whether or where a film grows, even where the methods agree. A rule that we built on such steps called 22 of 50 published cases of selective deposition rightly (44%), where always saying “no selectivity” gets 25."], "members": [{"member": "amorphous SiO₂ with 4.1 OH per nm²", "note": "O–H* + SiH(NMe₂)₃ → O–SiH(NMe₂)₂* + HNMe₂.", "r²SCAN+rVV10": 0.19, "rev-vdW-DF2": 0.27, "optB88-vdW": -0.08, "HSE06-D3(BJ)": 0.24, "ωB97M-V": 0.09}, {"member": "bare Ru(0001)", "note": "SiH(NMe₂)₃ → Si(NMe₂)₃* + H*. It's taken to have no barrier, which DFT didn't test."}, {"member": "bare W(110)", "note": "SiH(NMe₂)₃ → Si(NMe₂)₃* + H*. Its top is a constrained structure, and no saddle.", "r²SCAN+rVV10": -2.74, "rev-vdW-DF2": -2.32, "optB88-vdW": -2.33}], "agreement": {"margin": 0.1, "all methods": {"on_each_member's_sign": {"agree": 1, "disagree": 0, "too_close_to_tell": 1}, "on_each_pair's_order": {"agree": 1, "disagree": 0}}, "rev-vdW-DF2 against r²SCAN+rVV10": {"on_each_member's_sign": {"agree": 2, "disagree": 0}, "on_each_pair's_order": {"agree": 1, "disagree": 0}, "mean_difference": 0.25, "mean_absolute_difference_as_percent_of_the_mean_size": 17.1, "mean_absolute_difference_in_changes_between_members_as_percent_of_their_mean_size": 11.6}, "optB88-vdW against r²SCAN+rVV10": {"on_each_member's_sign": {"agree": 1, "disagree": 0, "too_close_to_tell": 1}, "on_each_pair's_order": {"agree": 1, "disagree": 0}, "mean_difference": 0.07, "mean_absolute_difference_as_percent_of_the_mean_size": 23.2, "mean_absolute_difference_in_changes_between_members_as_percent_of_their_mean_size": 23.2}}}]}